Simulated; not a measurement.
{"material": "P2₁/m V₂O₅(001) on P6₃mc CdSe(10-10)", "family": "junctions of semiconductors and insulators", "design": {"substrate": "CdSe", "film": "V2O5", "fit": 1}, "method": "One abrupt interface between two stoichiometric slabs in vacuum, at 0 K, with the film strained to the substrate. Indices are on the axes of each space group's standard setting. Each crystal was relaxed beforehand in r²SCAN+rVV10 in VASP. The learned potential PET-MAD ranked its faces and endings, and with D3 chose the arrangement, and but for magnetic metals and some other magnets set the film's thinning and inner displacements and each slab's far face, which DFT holds as they are. r²SCAN+rVV10 in our DFT code (PAW, 480 eV, dipole correction) relaxed up to 6 Å on each side of the interface, and the same atoms of each slab alone, for up to three pairs of endings. The values are those of the pair with the highest work of separation less the cost of its two cuts, which is the potential's less what the bare slabs gain in DFT. Band edges are those of the unstrained bulk crystals in HSE06, plus any spin–orbit shift from r²SCAN in VASP, lined up by the atoms' potentials in each slab's middle, and followed to the interface along any field there.", "check_against_measurements": {"summary": "The valence offsets were compared with published measurements on 103 pairs, whatever face was measured, and the conduction offsets on 40, many of them derived from measured gaps. They were 0.91 and 0.93 eV off (root mean square). Half of the valence offsets were within 0.38 eV, but 19 missed by over 1 eV, and the worst by 3.9 eV. Sorted afterwards, those with a face that is said to be made neutral by a partly filled plane, or with a warning of a field, did no better than predicting no change, and those with a gap of over 6 eV were about 1.2 eV off. The work and the dipole are unchecked. About a fifth of the library was added after this comparison: most of its magnets, ordered alloys and semimetals, every crystal of over 24 atoms, and those with Pr, Nd or a noble gas.", "properties": {"valence offset": {"bar": "missed, with a mean error in a change of 0.92 eV, against a bar of 0.35 and 1.76 for predicting no change", "least_change_taken_as_resolved": "0.95 eV"}, "conduction offset": {"bar": "missed, with a mean error in a change of 0.70 eV, against a bar of 0.35 and 1.42 for predicting no change", "least_change_taken_as_resolved": "0.95 eV"}}}, "warnings": ["Nothing tests how far the two crystals would react in time, or whether this interface could be grown. Other faces, endings or oxygen contents can give very different values."], "caution": "Some of these results are doubtful; see the notes after them.", "substrate": {"formula": "CdSe", "space_group": "P6_3mc", "lattice_lengths_A": [4.328, 4.328, 7.049], "face": "(10-10)", "cells_in_the_ending": 1, "outer_planes_before_relaxing": "CdSe, CdSe at 1.2 Å", "on_the_relaxed_bare_face": "each element's outermost atom lies at a depth of 0.0 Å for Se and 0.8 Å for Cd", "hse06_gap_eV": 1.46, "r2scan_rvv10_gap_without_spin_orbit_coupling_eV": 1.08, "spin_orbit_coupling_included": true, "bare_ionisation_energy_eV": 6.23, "bare_electron_affinity_eV": 4.77}, "film": {"formula": "V2O5", "space_group": "P2_1/m", "lattice_lengths_A": [6.248, 3.549, 6.996], "face": "(001)", "cells_in_the_ending": 1, "outer_planes_before_relaxing": "O, VO at 1.5 Å, O₂ at 2.2 Å, V at 2.8 Å", "on_the_relaxed_bare_face": "each element's outermost atom lies at a depth of 0.0 Å for O and 1.5 Å for V", "note": "The lattice lengths are the unstrained crystal's, and the bare levels the strained film's.", "hse06_gap_eV": 2.83, "r2scan_rvv10_gap_without_spin_orbit_coupling_eV": 1.75, "spin_orbit_coupling_included": false, "bare_ionisation_energy_eV": 9.77, "bare_electron_affinity_eV": 6.94}, "fit": "4 cells of V₂O₅(001) on 3 of CdSe(10-10), with [010] along [0001], in 91.5 Å² and 240 atoms; the film is strained by +3.9% and −0.7% in the plane and +0.1% along its normal", "values": {"valence_offset_eV": -2.31, "conduction_offset_eV": -0.93, "work_of_separation_J_per_m2": 0.25, "shortest_distance_across_A": 2.33, "interface_dipole_eV": 1.24, "alignment": "staggered (type II), with the lower conduction edge in V₂O₅ and the higher valence edge in CdSe"}, "standard_errors": {"valence_offset_eV": 0.2, "conduction_offset_eV": 0.2, "interface_dipole_eV": 0.2}, "definitions": {"valence_offset_eV": "The film's valence edge less the substrate's.", "conduction_offset_eV": "The film's conduction edge less the substrate's.", "work_of_separation_J_per_m2": "The energy to part the interface into two relaxed slabs, with the film still strained.", "shortest_distance_across_A": "The shortest distance between an atom of the substrate and one of the film.", "interface_dipole_eV": "How far joining raises the film's levels against the substrate's, from where a common vacuum level puts them.", "standard_errors": "Rough allowances for tied endings, a field in a slab, charge in r²SCAN's bands or a semimetal's gap on the k-mesh. They aren't statistical, and leave out the method's own error."}, "search": ["the learned potential PET-MAD, with D3's dispersion, relaxed 32 placings, and has a work of separation of 0.36 J/m² for this one", "CdSe ends, before relaxing and in one cell of its face, in CdSe, CdSe at 1.2 Å", "V₂O₅ ends, before relaxing and in one cell of its face, in O, VO at 1.5 Å, O₂ at 2.2 Å, V at 2.8 Å"], "other_endings": [], "bonding": "shortest distance across 2.33 Å (O–Cd, the film's atom first); contacts within 1.17 times their covalent radii and 0.7 Å of both atoms' shortest: O–Cd 1.1 per nm² at 2.33 Å", "structure": {"cell_A": [[0.0, 7.049, 0.0], [-12.985, 0.0, 0.0], [0.0, 0.0, 56.0]], "symbols": "Cd Se Cd Se Cd Se Cd Se Cd Se Cd Se Cd Se Cd Se Cd Se Cd Se Cd Se Cd Se Cd Se Cd Se Cd Se Cd Se Cd Se Cd Se Cd Se Cd Se Cd Se Cd Se Cd Se Cd Se Cd Se Cd Se Cd Se Cd Se Cd Se Cd Se Cd Se Cd Se Cd Se Cd Se Cd Se Cd Se O O V O O V O O V O O V O O O O V O O V O O V O O V O O O O V O O V O O V O O V O O O O V O O V O O V O O V O O O O V O O V O O V O O V O O O O V O O V O O V O O V O O O O V O O V O O V O O V O O O O V O O V O O V O O V O O O O V O O V O O V O O V O O O O V O O V O O V O O V O O O O V O O V O O V O O V O O O O V O O V O O V O O V O O", "substrate_atoms": 72, "positions_from_the_learned_potential_A": [[-6.49, 6.54, 7.42], [-6.49, 4.15, 6.58], [-8.66, 3.52, 7.93], [-8.66, 0.8, 8.05], [-4.33, 7.0, 10.57], [-4.33, 4.35, 10.48], [-6.49, 3.52, 11.76], [-6.49, 0.87, 11.76], [-6.49, 7.05, 14.26], [-6.49, 4.39, 14.26], [-8.66, 3.52, 15.51], [-8.66, 0.87, 15.51], [-4.33, 7.05, 18.01], [-4.33, 4.39, 18.01], [-6.49, 3.52, 19.26], [-6.49, 0.87, 19.26], [-6.49, 7.05, 21.76], [-6.49, 4.39, 21.76], [-8.65, 3.55, 23.06], [-8.65, 0.9, 22.92], [-4.34, 0.08, 25.74], [-4.32, 4.43, 25.42], [-6.34, 3.14, 26.45], [-6.57, 0.68, 26.95], [-2.16, 6.54, 7.42], [-2.16, 4.15, 6.58], [-4.33, 3.52, 7.93], [-4.33, 0.8, 8.05], [-12.98, 7.0, 10.57], [-0.0, 4.35, 10.48], [-2.16, 3.52, 11.76], [-2.16, 0.87, 11.76], [-2.16, 7.05, 14.26], [-2.16, 4.39, 14.26], [-4.33, 3.52, 15.51], [-4.33, 0.87, 15.51], [-0.0, 7.05, 18.01], [-0.0, 4.39, 18.01], [-2.16, 3.52, 19.26], [-2.16, 0.87, 19.26], [-2.16, 7.05, 21.76], [-2.16, 4.39, 21.76], [-4.33, 3.45, 22.98], [-4.33, 0.81, 23.07], [-0.12, 0.06, 25.47], [-0.06, 4.42, 25.49], [-2.22, 3.17, 26.32], [-2.13, 0.74, 26.95], [-10.82, 6.54, 7.42], [-10.82, 4.15, 6.58], [-12.99, 3.52, 7.93], [-12.98, 0.8, 8.05], [-8.66, 7.0, 10.57], [-8.66, 4.35, 10.48], [-10.82, 3.52, 11.76], [-10.82, 0.87, 11.76], [-10.82, 7.05, 14.26], [-10.82, 4.39, 14.26], [-12.99, 3.52, 15.51], [-12.99, 0.87, 15.51], [-8.66, 7.05, 18.01], [-8.66, 4.39, 18.01], [-10.82, 3.52, 19.26], [-10.82, 0.87, 19.26], [-10.82, 7.05, 21.76], [-10.82, 4.39, 21.76], [-0.0, 3.53, 23.02], [-0.02, 0.89, 22.93], [-8.52, 0.01, 25.42], [-8.54, 4.38, 25.56], [-10.82, 3.33, 26.35], [-10.79, 0.77, 26.36], [-7.28, 0.91, 49.42], [-3.01, 0.91, 48.06], [-7.7, 0.91, 47.92], [-7.57, 6.19, 47.28], [-5.6, 0.9, 47.28], [-4.11, 0.9, 46.68], [-3.77, 6.19, 46.24], [-8.22, 0.91, 45.68], [-7.88, 6.2, 45.25], [-6.38, 6.2, 44.68], [-4.42, 0.9, 44.64], [-4.29, 6.17, 44.01], [-8.99, 6.21, 43.87], [-7.18, 0.99, 42.44], [-4.7, 6.12, 42.5], [-2.89, 0.91, 41.07], [-7.58, 0.93, 40.92], [-7.46, 6.19, 40.28], [-5.48, 0.83, 40.28], [-3.99, 0.93, 39.68], [-3.66, 6.21, 39.22], [-8.17, 0.91, 38.71], [-7.84, 6.19, 38.25], [-6.35, 6.29, 37.66], [-4.37, 0.92, 37.65], [-4.26, 6.19, 37.01], [-8.95, 6.21, 36.86], [-7.14, 0.99, 35.44], [-4.66, 6.12, 35.49], [-2.85, 0.94, 34.05], [-7.53, 0.96, 33.93], [-7.41, 6.24, 33.28], [-5.46, 0.93, 33.23], [-3.95, 0.93, 32.67], [-3.61, 6.22, 32.22], [-8.06, 0.95, 31.65], [-7.71, 6.22, 31.26], [-6.22, 6.23, 30.64], [-4.23, 0.94, 30.59], [-4.08, 6.2, 30.03], [-8.82, 6.21, 29.85], [-4.5, 6.06, 28.52], [-0.79, 0.91, 49.42], [-9.5, 0.91, 48.06], [-1.2, 0.91, 47.92], [-1.07, 6.19, 47.28], [-12.1, 0.9, 47.28], [-10.6, 0.9, 46.68], [-10.26, 6.19, 46.24], [-1.73, 0.91, 45.68], [-1.39, 6.2, 45.25], [-12.87, 6.2, 44.68], [-10.91, 0.9, 44.64], [-10.78, 6.17, 44.01], [-2.5, 6.21, 43.87], [-0.68, 0.99, 42.44], [-11.19, 6.12, 42.5], [-9.38, 0.91, 41.07], [-1.09, 0.93, 40.92], [-0.97, 6.19, 40.28], [-11.97, 0.83, 40.28], [-10.48, 0.93, 39.68], [-10.15, 6.21, 39.22], [-1.68, 0.91, 38.71], [-1.35, 6.19, 38.25], [-12.84, 6.29, 37.66], [-10.87, 0.92, 37.65], [-10.75, 6.19, 37.01], [-2.46, 6.21, 36.86], [-0.64, 0.99, 35.44], [-11.16, 6.12, 35.49], [-9.34, 0.95, 34.05], [-1.05, 0.96, 33.93], [-0.92, 6.24, 33.29], [-11.95, 0.93, 33.25], [-10.45, 0.93, 32.69], [-10.1, 6.23, 32.25], [-1.59, 0.94, 31.66], [-1.22, 6.22, 31.28], [-12.71, 6.23, 30.7], [-10.74, 0.94, 30.61], [-10.6, 6.2, 30.05], [-2.3, 6.19, 29.86], [-11.09, 5.98, 28.58], [-7.28, 4.43, 49.42], [-3.01, 4.43, 48.06], [-7.7, 4.43, 47.92], [-7.57, 2.67, 47.28], [-5.6, 4.43, 47.28], [-4.11, 4.43, 46.68], [-3.77, 2.67, 46.24], [-8.22, 4.44, 45.68], [-7.88, 2.68, 45.25], [-6.38, 2.68, 44.68], [-4.42, 4.42, 44.64], [-4.29, 2.65, 44.01], [-8.99, 2.68, 43.87], [-7.18, 4.52, 42.44], [-4.7, 2.6, 42.5], [-2.89, 4.43, 41.07], [-7.58, 4.45, 40.92], [-7.46, 2.67, 40.28], [-5.48, 4.35, 40.28], [-3.99, 4.46, 39.68], [-3.66, 2.69, 39.22], [-8.17, 4.43, 38.71], [-7.84, 2.66, 38.25], [-6.35, 2.76, 37.66], [-4.37, 4.45, 37.65], [-4.26, 2.66, 37.01], [-8.95, 2.68, 36.86], [-7.14, 4.52, 35.44], [-4.66, 2.6, 35.49], [-2.84, 4.45, 34.05], [-7.51, 4.49, 33.93], [-7.4, 2.71, 33.28], [-5.46, 4.46, 33.25], [-3.95, 4.46, 32.69], [-3.61, 2.69, 32.2], [-8.04, 4.46, 31.67], [-7.69, 2.7, 31.29], [-6.22, 2.69, 30.66], [-4.25, 4.45, 30.68], [-4.07, 2.71, 30.02], [-8.81, 2.73, 29.85], [-4.56, 2.82, 28.51], [-0.79, 4.43, 49.42], [-9.5, 4.43, 48.06], [-1.2, 4.43, 47.92], [-1.07, 2.67, 47.28], [-12.1, 4.43, 47.28], [-10.6, 4.43, 46.68], [-10.26, 2.67, 46.24], [-1.73, 4.44, 45.68], [-1.39, 2.68, 45.25], [-12.87, 2.68, 44.68], [-10.91, 4.42, 44.64], [-10.78, 2.65, 44.01], [-2.5, 2.68, 43.87], [-0.68, 4.52, 42.44], [-11.19, 2.6, 42.5], [-9.38, 4.43, 41.07], [-1.09, 4.45, 40.92], [-0.97, 2.67, 40.28], [-11.97, 4.35, 40.28], [-10.48, 4.46, 39.68], [-10.15, 2.69, 39.22], [-1.68, 4.43, 38.71], [-1.35, 2.66, 38.25], [-12.84, 2.76, 37.66], [-10.87, 4.45, 37.65], [-10.75, 2.66, 37.01], [-2.46, 2.68, 36.86], [-0.64, 4.52, 35.44], [-11.16, 2.6, 35.49], [-9.32, 4.45, 34.06], [-1.03, 4.48, 33.93], [-0.92, 2.7, 33.29], [-11.96, 4.46, 33.28], [-10.45, 4.46, 32.72], [-10.11, 2.7, 32.22], [-1.57, 4.46, 31.68], [-1.23, 2.7, 31.29], [-12.72, 2.7, 30.71], [-10.73, 4.46, 30.74], [-10.55, 2.72, 30.09], [-2.32, 2.74, 29.83], [-11.1, 2.96, 28.6]], "relaxed_positions_A": [[-6.49, 6.54, 7.42], [-6.49, 4.15, 6.58], [-8.66, 3.52, 7.93], [-8.66, 0.8, 8.05], [-4.33, 7.0, 10.57], [-4.33, 4.35, 10.48], [-6.49, 3.52, 11.76], [-6.49, 0.87, 11.76], [-6.49, 7.05, 14.26], [-6.49, 4.39, 14.26], [-8.66, 3.52, 15.51], [-8.66, 0.87, 15.51], [-4.33, 7.05, 18.01], [-4.33, 4.39, 18.01], [-6.49, 3.52, 19.26], [-6.49, 0.87, 19.26], [-6.49, 7.05, 21.76], [-6.49, 4.39, 21.76], [-8.65, 3.56, 23.03], [-8.65, 0.9, 22.94], [-4.37, 0.1, 25.71], [-4.33, 4.45, 25.42], [-6.37, 3.15, 26.36], [-6.57, 0.71, 27.0], [-2.16, 6.54, 7.42], [-2.16, 4.15, 6.58], [-4.33, 3.52, 7.93], [-4.33, 0.8, 8.05], [-12.98, 7.0, 10.57], [-0.0, 4.35, 10.48], [-2.16, 3.52, 11.76], [-2.16, 0.87, 11.76], [-2.16, 7.05, 14.26], [-2.16, 4.39, 14.26], [-4.33, 3.52, 15.51], [-4.33, 0.87, 15.51], [0.0, 7.05, 18.01], [0.0, 4.39, 18.01], [-2.16, 3.52, 19.26], [-2.16, 0.87, 19.26], [-2.16, 7.05, 21.76], [-2.16, 4.39, 21.76], [-4.33, 3.46, 22.95], [-4.33, 0.82, 23.07], [-0.2, 0.04, 25.46], [-0.09, 4.41, 25.5], [-2.25, 3.16, 26.3], [-2.16, 0.73, 26.98], [-10.82, 6.54, 7.42], [-10.82, 4.15, 6.58], [-12.99, 3.52, 7.93], [-12.98, 0.8, 8.05], [-8.66, 7.0, 10.57], [-8.66, 4.35, 10.48], [-10.82, 3.52, 11.76], [-10.82, 0.87, 11.76], [-10.82, 7.05, 14.26], [-10.82, 4.39, 14.26], [-12.99, 3.52, 15.51], [-12.99, 0.87, 15.51], [-8.66, 7.05, 18.01], [-8.66, 4.39, 18.01], [-10.82, 3.52, 19.26], [-10.82, 0.87, 19.26], [-10.82, 7.05, 21.76], [-10.82, 4.39, 21.76], [-0.0, 3.54, 23.0], [-0.01, 0.89, 22.95], [-8.48, 0.01, 25.43], [-8.56, 4.39, 25.55], [-10.83, 3.35, 26.29], [-10.82, 0.77, 26.26], [-7.23, 0.9, 49.41], [-2.96, 0.89, 48.05], [-7.65, 0.9, 47.91], [-7.52, 6.18, 47.27], [-5.56, 0.89, 47.27], [-4.06, 0.89, 46.67], [-3.72, 6.18, 46.23], [-8.17, 0.9, 45.67], [-7.83, 6.19, 45.24], [-6.33, 6.19, 44.67], [-4.38, 0.89, 44.63], [-4.24, 6.16, 44.0], [-8.94, 6.19, 43.86], [-7.13, 0.98, 42.43], [-4.66, 6.11, 42.49], [-2.84, 0.9, 41.06], [-7.53, 0.92, 40.91], [-7.41, 6.18, 40.28], [-5.44, 0.82, 40.27], [-3.94, 0.92, 39.67], [-3.61, 6.2, 39.21], [-8.13, 0.89, 38.7], [-7.8, 6.17, 38.25], [-6.3, 6.27, 37.65], [-4.33, 0.91, 37.64], [-4.21, 6.18, 37.01], [-8.9, 6.19, 36.86], [-7.09, 0.98, 35.43], [-4.62, 6.11, 35.48], [-2.82, 0.93, 34.05], [-7.48, 0.95, 33.92], [-7.39, 6.23, 33.28], [-5.43, 0.93, 33.24], [-3.91, 0.93, 32.68], [-3.59, 6.21, 32.23], [-8.07, 0.94, 31.68], [-7.72, 6.22, 31.23], [-6.22, 6.23, 30.64], [-4.24, 0.93, 30.6], [-4.13, 6.19, 30.03], [-8.83, 6.2, 29.86], [-4.52, 6.06, 28.52], [-0.74, 0.9, 49.41], [-9.46, 0.89, 48.05], [-1.16, 0.9, 47.91], [-1.03, 6.18, 47.27], [-12.05, 0.89, 47.27], [-10.55, 0.89, 46.67], [-10.22, 6.18, 46.23], [-1.68, 0.9, 45.67], [-1.34, 6.19, 45.24], [-12.82, 6.19, 44.67], [-10.87, 0.89, 44.63], [-10.73, 6.16, 44.0], [-2.45, 6.19, 43.86], [-0.64, 0.98, 42.43], [-11.15, 6.11, 42.49], [-9.34, 0.9, 41.06], [-1.04, 0.92, 40.91], [-0.92, 6.18, 40.28], [-11.93, 0.82, 40.27], [-10.44, 0.92, 39.67], [-10.1, 6.2, 39.21], [-1.64, 0.89, 38.7], [-1.31, 6.17, 38.25], [-12.8, 6.27, 37.65], [-10.82, 0.91, 37.64], [-10.71, 6.18, 37.01], [-2.41, 6.19, 36.86], [-0.6, 0.98, 35.43], [-11.11, 6.11, 35.48], [-9.31, 0.94, 34.05], [-1.0, 0.95, 33.92], [-0.9, 6.23, 33.29], [-11.93, 0.93, 33.25], [-10.41, 0.93, 32.69], [-10.08, 6.22, 32.23], [-1.59, 0.94, 31.69], [-1.23, 6.22, 31.26], [-12.71, 6.23, 30.68], [-10.74, 0.94, 30.61], [-10.64, 6.2, 30.04], [-2.32, 6.18, 29.88], [-11.1, 6.03, 28.55], [-7.23, 4.42, 49.41], [-2.96, 4.42, 48.05], [-7.65, 4.42, 47.91], [-7.52, 2.66, 47.27], [-5.56, 4.42, 47.27], [-4.06, 4.42, 46.67], [-3.72, 2.66, 46.23], [-8.17, 4.42, 45.67], [-7.83, 2.66, 45.24], [-6.33, 2.67, 44.67], [-4.38, 4.41, 44.63], [-4.24, 2.63, 44.0], [-8.94, 2.67, 43.86], [-7.13, 4.51, 42.43], [-4.66, 2.59, 42.49], [-2.84, 4.42, 41.06], [-7.53, 4.44, 40.91], [-7.41, 2.66, 40.28], [-5.44, 4.34, 40.27], [-3.94, 4.44, 39.67], [-3.61, 2.67, 39.21], [-8.13, 4.42, 38.7], [-7.8, 2.65, 38.25], [-6.3, 2.75, 37.65], [-4.33, 4.44, 37.64], [-4.21, 2.65, 37.01], [-8.9, 2.67, 36.86], [-7.09, 4.51, 35.43], [-4.62, 2.59, 35.48], [-2.82, 4.44, 34.06], [-7.47, 4.48, 33.92], [-7.38, 2.7, 33.28], [-5.44, 4.45, 33.27], [-3.92, 4.45, 32.7], [-3.58, 2.69, 32.21], [-8.04, 4.46, 31.68], [-7.71, 2.7, 31.26], [-6.22, 2.68, 30.65], [-4.26, 4.45, 30.68], [-4.11, 2.7, 30.03], [-8.82, 2.72, 29.85], [-4.57, 2.8, 28.51], [-0.74, 4.42, 49.41], [-9.46, 4.42, 48.05], [-1.16, 4.42, 47.91], [-1.03, 2.66, 47.27], [-12.05, 4.42, 47.27], [-10.55, 4.42, 46.67], [-10.22, 2.66, 46.23], [-1.68, 4.42, 45.67], [-1.34, 2.66, 45.24], [-12.82, 2.67, 44.67], [-10.87, 4.41, 44.63], [-10.73, 2.63, 44.0], [-2.45, 2.67, 43.86], [-0.64, 4.51, 42.43], [-11.15, 2.59, 42.49], [-9.34, 4.42, 41.06], [-1.04, 4.44, 40.91], [-0.92, 2.66, 40.28], [-11.93, 4.34, 40.27], [-10.44, 4.44, 39.67], [-10.1, 2.67, 39.21], [-1.64, 4.42, 38.7], [-1.31, 2.65, 38.25], [-12.8, 2.75, 37.65], [-10.82, 4.44, 37.64], [-10.71, 2.65, 37.01], [-2.41, 2.67, 36.86], [-0.6, 4.51, 35.43], [-11.11, 2.59, 35.48], [-9.3, 4.44, 34.05], [-0.99, 4.47, 33.92], [-0.9, 2.7, 33.29], [-11.93, 4.45, 33.28], [-10.42, 4.46, 32.71], [-10.08, 2.69, 32.21], [-1.57, 4.46, 31.71], [-1.24, 2.7, 31.27], [-12.72, 2.69, 30.69], [-10.75, 4.46, 30.71], [-10.59, 2.71, 30.07], [-2.32, 2.73, 29.85], [-11.1, 2.9, 28.57]], "largest_force_eV_per_A": 0.018}, "notes_on_the_results": {"warnings": ["In r²SCAN's narrower gaps the two crystals' bands overlap, so charge that passes between them may make the offsets too small.", "In the joined cell, through much of the slab of V₂O₅, some distances between neighbours have changed by about 0.3 Å beyond any strain, so it may no longer have the structure that is named."]}, "run_times": ["structure search with the learned potential PET-MAD and D3 (240 atoms): 675 s on 16 vCPUs (AMD EPYC).", "r²SCAN+rVV10 potentials and edges of a bulk crystal in our DFT code, 2 runs (4 to 14 atoms): 6 s each on 16 vCPUs (AMD EPYC).", "HSE06 band edges of a bulk crystal in our DFT code, 2 runs (4 to 14 atoms): 11 to 26 s each on 16 vCPUs (AMD EPYC, Intel Xeon).", "r²SCAN+rVV10 relaxation of a slab in our DFT code, 3 runs (72 to 240 atoms): 53 to 846 s each on 16 vCPUs (AMD EPYC).", "r²SCAN+rVV10 single point of a slab in our DFT code, 3 runs (72 to 240 atoms): 72 to 1,338 s each on 16 vCPUs (AMD EPYC, Intel Xeon)."]}